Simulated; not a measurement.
{"material": "P4/nmm ZrSiS(001) on R-3m SrCeN₂(10-14)", "family": "metals on semiconductors and insulators", "design": {"substrate": "SrCeN2", "film": "ZrSiS", "fit": 1}, "method": "One abrupt interface between two stoichiometric slabs in vacuum, at 0 K, with the film strained to the substrate. Indices are on the axes of each space group's standard setting. Each crystal was relaxed beforehand in r²SCAN+rVV10 in VASP. The learned potential PET-MAD ranked its faces and endings, and with D3 chose the arrangement, and but for magnetic metals and some other magnets set the film's thinning and inner displacements and each slab's far face, which DFT holds as they are. r²SCAN+rVV10 in our DFT code (PAW, 480 eV, dipole correction) relaxed up to 6 Å on each side of the interface, and the same atoms of each slab alone, for up to three pairs of endings. The values are those of the pair with the highest work of separation less the cost of its two cuts, which is the potential's less what the bare slabs gain in DFT. Band edges are those of the unstrained bulk crystals in HSE06, plus any spin–orbit shift from r²SCAN in VASP, lined up by the atoms' potentials in each slab's middle, and followed to the interface along any field there.", "check_against_measurements": {"summary": "The barriers were compared with published measurements on 249 pairs, whatever face was measured and with a pair's two barriers related by its measured gap, and were 0.45 eV off for electrons and 0.53 for holes (root mean square), with the largest misses on wide gaps. Their differences between two substrates under one metal beat predicting none, though for electrons only narrowly without the gaps of over 5 eV, but those between two metals on one substrate didn't: they were 0.44 eV off against 0.38, though 70% of those measured at 0.2 eV or more had the right sign. The works were compared with those of 62 pairs, mostly from liquid drops on ceramics or glass and then raised by 28% (the median by which the solid metals' calculated surface energies exceed their liquids' measured surface tensions), and were 0.76 J/m² too high on average, most of all on nitrides, SiC and diamond, and their differences were worse than predicting none (1.04 against 0.54 J/m²). The dipole is unchecked. Where two metals' barriers were calculated to differ by 0.65 eV or more, the measured difference was typically a third of that, so a ranking of metals is the calculation's, and may not hold in real contacts. The 25 electron barriers that were calculated at 0.6 eV or less, with 1.5 eV or more for holes, were 0.5 eV too low on average. About a fifth of the library was added after this comparison: most of its magnets, ordered alloys and semimetals, every crystal of over 24 atoms, and those with Pr, Nd or a noble gas. Eleven electron barriers with those metals, seven of them Cr's, were then 0.77 eV off, or 0.43 without Cr on BN, which was 2.2 eV too low. Three more were stopped unfinished.", "properties": {"electron barrier": {"bar": "missed, with an error in a change of substrate of 0.63 eV, against a bar of 0.40 and 1.31 for predicting no change", "least_change_taken_as_resolved": "0.65 eV"}, "hole barrier": {"bar": "missed, with an error in a change of substrate of 0.80 eV, against a bar of 0.40 and 1.71 for predicting no change", "least_change_taken_as_resolved": "0.8 eV"}}, "failed": {"a barrier's change between two metals on one substrate": "an error of 0.44 eV, against a bar of 0.40 and 0.38 for predicting no change", "work of separation": "an error in a change of 1.04 J/m², against a bar of 0.45 and 0.54 for predicting no change"}}, "known_limit": "Against measurements of liquid metals on crystals with a gap, this method's works of separation did worse than predicting no change. They are those of ideal, clean faces, and can be many times the measured ones, above all on diamond, SiC and nitrides.", "warnings": ["Nothing tests how far the two crystals would react in time, or whether this interface could be grown. Other faces, endings or oxygen contents can give very different values."], "caution": "Some of these results are doubtful; see the notes after them.", "substrate": {"formula": "SrCeN2", "space_group": "R-3m", "lattice_lengths_A": [3.631, 3.631, 17.903], "face": "(10-14)", "cells_in_the_ending": 1, "outer_planes_before_relaxing": "SrCeN₂, SrCeN₂ at 2.7 Å", "on_the_relaxed_bare_face": "each element's outermost atom lies at a depth of 0.0 Å for Sr, 0.1 Å for N and 0.1 Å for Ce", "hse06_gap_eV": 1.97, "r2scan_rvv10_gap_without_spin_orbit_coupling_eV": 1.41, "spin_orbit_coupling_included": true, "bare_ionisation_energy_eV": 3.55, "bare_electron_affinity_eV": 1.58}, "film": {"formula": "ZrSiS", "space_group": "P4/nmm", "lattice_lengths_A": [3.544, 3.544, 8.116], "face": "(001)", "cells_in_the_ending": 1, "outer_planes_before_relaxing": "S, Zr at 0.9 Å", "on_the_relaxed_bare_face": "each element's outermost atom lies at a depth of 0.0 Å for S, 0.9 Å for Zr and 3.1 Å for Si", "note": "The lattice lengths are the unstrained crystal's, and the bare levels the strained film's.", "bare_work_function_eV": 4.82}, "fit": "2 cells of ZrSiS(001) on 1 of SrCeN₂(10-14), with [100] along [1-210], in 26.5 Å² and 60 atoms; the film is strained by +2.9% and +2.5% in the plane and −1.6% along its normal", "values": {"electron_barrier_eV": 1.54, "hole_barrier_eV": 0.43, "work_of_separation_J_per_m2": 0.92, "shortest_distance_across_A": 2.92, "interface_dipole_eV": 1.7}, "standard_errors": {"electron_barrier_eV": 0.2, "hole_barrier_eV": 0.2, "interface_dipole_eV": 0.2}, "definitions": {"electron_barrier_eV": "The substrate's conduction edge less the Fermi level.", "hole_barrier_eV": "The Fermi level less the substrate's valence edge.", "work_of_separation_J_per_m2": "The energy to part the interface into two relaxed slabs, with the film still strained.", "shortest_distance_across_A": "The shortest distance between an atom of the substrate and one of the film.", "interface_dipole_eV": "How far joining raises the film's levels against the substrate's, from where a common vacuum level puts them.", "standard_errors": "Rough allowances for tied endings, a field in a slab, charge in r²SCAN's bands or a semimetal's gap on the k-mesh. They aren't statistical, and leave out the method's own error."}, "search": ["the learned potential PET-MAD, with D3's dispersion, relaxed 32 placings, and has a work of separation of 1.28 J/m² for this one", "SrCeN₂ ends, before relaxing and in one cell of its face, in SrCeN₂, SrCeN₂ at 2.7 Å", "ZrSiS ends, before relaxing and in one cell of its face, in S, Zr at 0.9 Å"], "other_endings": [], "bonding": "shortest distance across 2.92 Å (S–Sr, the film's atom first); contacts within 1.17 times their covalent radii and 0.7 Å of both atoms' shortest: S–Sr 3.8 per nm² at 2.92 Å, S–Ce 3.8 per nm² at 2.99 Å", "structure": {"cell_A": [[3.631, 0.0, 0.0], [0.0, 7.294, 0.0], [0.0, 0.0, 51.2]], "symbols": "N Sr Ce N N Sr Ce N N Sr Ce N N Sr Ce N N Sr Ce N N Sr Ce N N Sr Ce N N Sr Ce N N Sr Ce N S Zr Si Si Zr S S Zr Si Si Zr S S Zr Si Si Zr S S Zr Si Si Zr S", "substrate_atoms": 36, "positions_from_the_learned_potential_A": [[1.81, 2.22, 6.91], [3.63, 0.12, 6.79], [0.01, 3.73, 6.95], [1.8, 5.39, 7.11], [0.01, 3.94, 9.25], [1.82, 1.91, 9.45], [1.81, 5.59, 9.41], [3.63, 7.19, 9.55], [1.82, 5.77, 11.85], [3.63, 3.74, 11.99], [3.63, 0.09, 11.99], [1.82, 1.71, 12.14], [3.63, 0.28, 14.42], [1.82, 5.55, 14.57], [1.82, 1.9, 14.57], [3.63, 3.52, 14.71], [1.82, 2.09, 16.99], [3.63, 0.06, 17.14], [3.63, 3.71, 17.14], [1.82, 5.32, 17.29], [3.63, 3.9, 19.57], [1.82, 1.87, 19.71], [1.82, 5.52, 19.71], [3.63, 7.13, 19.86], [1.82, 5.71, 22.14], [3.63, 3.68, 22.29], [3.63, 0.03, 22.29], [1.82, 1.65, 22.43], [0.0, 0.2, 24.65], [1.82, 5.48, 24.84], [1.81, 1.84, 24.88], [0.0, 3.43, 24.98], [1.82, 2.02, 27.14], [3.63, 7.28, 27.51], [0.0, 3.66, 27.42], [1.81, 5.11, 27.34], [1.83, 1.71, 44.41], [0.02, 7.18, 43.5], [0.01, 1.71, 41.36], [1.83, 7.17, 41.36], [1.83, 1.71, 39.22], [0.01, 7.18, 38.37], [1.83, 1.71, 36.42], [0.01, 7.18, 35.57], [0.01, 1.71, 33.43], [1.83, 7.18, 33.42], [1.83, 1.71, 31.31], [0.02, 7.19, 30.39], [1.83, 5.35, 44.41], [0.02, 3.53, 43.5], [0.01, 5.35, 41.36], [1.83, 3.53, 41.36], [1.83, 5.35, 39.22], [0.01, 3.53, 38.37], [1.83, 5.35, 36.42], [0.01, 3.53, 35.57], [0.01, 5.35, 33.42], [1.83, 3.53, 33.42], [1.83, 5.35, 31.29], [0.01, 3.52, 30.39]], "relaxed_positions_A": [[1.81, 2.22, 6.91], [3.63, 0.12, 6.79], [0.01, 3.73, 6.95], [1.8, 5.39, 7.11], [0.01, 3.94, 9.25], [1.82, 1.91, 9.45], [1.81, 5.59, 9.41], [3.63, 7.19, 9.55], [1.82, 5.77, 11.85], [3.63, 3.74, 11.99], [3.63, 0.09, 11.99], [1.82, 1.71, 12.14], [3.63, 0.28, 14.42], [1.82, 5.55, 14.57], [1.82, 1.9, 14.57], [3.63, 3.52, 14.71], [1.82, 2.09, 16.99], [3.63, 0.06, 17.14], [3.63, 3.71, 17.14], [1.82, 5.32, 17.29], [3.63, 3.9, 19.57], [1.82, 1.87, 19.71], [1.82, 5.52, 19.71], [3.63, 7.13, 19.86], [1.82, 5.71, 22.14], [3.63, 3.68, 22.29], [3.63, 0.03, 22.29], [1.82, 1.65, 22.43], [0.0, 0.21, 24.7], [1.82, 5.48, 24.85], [1.82, 1.82, 24.86], [0.0, 3.45, 25.03], [1.82, 2.0, 27.18], [3.63, 7.28, 27.48], [0.0, 3.64, 27.39], [1.82, 5.16, 27.39], [1.83, 1.72, 44.42], [0.01, 7.19, 43.51], [0.01, 1.72, 41.37], [1.82, 7.19, 41.37], [1.82, 1.72, 39.23], [0.01, 7.19, 38.38], [1.82, 1.72, 36.43], [0.01, 7.19, 35.58], [0.01, 1.72, 33.41], [1.82, 7.18, 33.41], [1.82, 1.73, 31.27], [0.01, 7.2, 30.4], [1.83, 5.37, 44.42], [0.01, 3.54, 43.51], [0.01, 5.36, 41.37], [1.82, 3.54, 41.37], [1.82, 5.36, 39.23], [0.01, 3.54, 38.38], [1.82, 5.36, 36.43], [0.01, 3.54, 35.58], [0.01, 5.36, 33.39], [1.82, 3.54, 33.41], [1.82, 5.35, 31.24], [0.01, 3.53, 30.37]], "largest_force_eV_per_A": 0.038}, "notes_on_the_results": {"warnings": ["The Fermi level has reached r²SCAN's own valence band, whose carriers hold it back, so the barriers are less sure. The edges are read just behind the relaxed atoms.", "ZrSiS has few states at its Fermi level, which its faces, strain or doping can therefore move, and it's calculated without spin–orbit coupling."]}, "run_times": ["structure search with the learned potential PET-MAD and D3 (60 atoms): 161 s on 16 vCPUs (AMD EPYC).", "r²SCAN+rVV10 potentials and edges of a bulk crystal in our DFT code (4 atoms): 7 s on 16 vCPUs (AMD EPYC).", "HSE06 band edges of a bulk crystal in our DFT code (4 atoms): 21 s on 16 vCPUs (AMD EPYC).", "r²SCAN+rVV10 relaxation of a slab in our DFT code, 2 runs (36 to 60 atoms): 363 to 879 s each on 16 vCPUs (AMD EPYC).", "r²SCAN+rVV10 single point of a slab in our DFT code, 2 runs (36 to 60 atoms): 805 to 1,957 s each on 16 vCPUs (AMD EPYC, Intel Xeon).", "r²SCAN+rVV10 relaxation of a slab in our DFT code (24 atoms): 21 s on 16 vCPUs (AMD EPYC).", "r²SCAN+rVV10 single point of a slab in our DFT code (24 atoms): 35 s on 16 vCPUs (AMD EPYC)."]}